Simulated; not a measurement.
{"formula": "Ra2CaC6O6N6", "space_group": "R-3", "property": "orbital make-up of the electronic states", "method": {"name": "r²SCAN, with Löwdin's projections of the states", "program": "our DFT code", "known_error": "In our tests on 61 crystals, our DFT code and VASP agreed within 0.05 eV on a centre and 1 point on a share nine times in ten, but another choice of orbitals often changes a share by 10 to 60% of itself, and typically moves a centre by 0.1 eV, or by 0.3 for an early metal's d and 0.7 for a metal's p."}, "notes": ["Our DFT code projects the states on free atoms' orbitals, made orthogonal by Löwdin's method, and our own script averages over energy, so counts and shares are approximate.", "A shell's centre is the mean energy of the middle 80% of its filled states, over all its element's atoms, and its marks are the means around their 10% and 90% points. Its count includes its share of the bonds, so a formally empty shell has one too.", "What a shell has below the lowest energy that is counted, as in the 2s bands of N, O and F, is left out, so its count can be short.", "Energies are from the valence-band top, and states are counted down to −12 eV. A shell may have gaps between its marks, so its centre is a mean and needn't be a level. Weight in a distant band can pull a mark far out, and the centre too.", "The shares of the highest filled and the lowest empty state are means over any states that are degenerate with them. Those within 0.3 eV can differ, since a flatter band nearby can outweigh that state.", "The rest of the states lies in shells that aren't named, such as most elements' outer s, or in no orbital, as between the atoms. Most metals' empty p shells aren't projected on, so their neighbours' counts and shares take in part of that weight.", "The empty d shells of Ra and Ca are projected on for the shares, and not for the counts.", "The d shells of Ra and Ca are wide enough to take in part of the neighbours' states, so their weight in the filled states can be too high.", "The values leave out spin–orbit coupling.", "The remaining notes are on the crystal's structure and ground state.", "Nearly all the compounds of Ra from which the hull is built are copies of like elements' compounds, so a missing competing phase is likelier than usual.", "The gap in r²SCAN is typically 20 to 30% too narrow, by our tests."], "structure": {"cell": {"a": 7.19, "c": 18.039}, "sites": [["Ra", "6c", 0, 0, 0.2155], ["Ca", "3a", 0, 0, 0], ["C", "18f", 0.0512, 0.2046, 0.586], ["O", "18f", 0.0287, 0.7645, 0.0835], ["N", "18f", 0.0525, 0.2119, 0.413]], "relaxed_in": "r²SCAN", "starting_structure": "a guess, made by putting other elements into another crystal's structure, with its cell estimated from like compounds, by learned potentials and a fit to DFT's volumes"}, "values": {"filled_shells": {"C 2p": {"electrons_per_atom": 1.8, "centre_eV": -5.82, "lower_mark_eV": -9.6, "upper_mark_eV": -2.9}, "O 2p": {"electrons_per_atom": 4.9, "centre_eV": -2.61, "lower_mark_eV": -6.5, "upper_mark_eV": -0.4}, "N 2p": {"electrons_per_atom": 3.9, "centre_eV": -2.89, "lower_mark_eV": -9.5, "upper_mark_eV": -0.2}}, "shares_within_0.3_eV_of_the_valence_band_top_percent": {"N 2p": 62, "O 2p": 28, "C 2p": 3, "Ra 6d": 2, "the rest": 5}, "shares_within_0.3_eV_of_the_conduction_band_bottom_percent": {"C 2p": 54, "N 2p": 17, "O 2p": 15, "Ra 6d": 5, "Ca 3d": 3, "the rest": 6}, "shares_of_the_highest_filled_state_percent": {"N 2p": 62, "O 2p": 31, "C 2p": 3, "Ra 6d": 1, "the rest": 3}, "shares_of_the_lowest_empty_state_percent": {"C 2p": 49, "N 2p": 16, "O 2p": 12, "Ra 6d": 9, "Ca 3d": 6, "the rest": 8}}, "ground_state": {"method": "r²SCAN", "program": "our DFT code", "energy_above_hull_meV_per_atom": 0, "magnetic_order": "none"}, "run_times": {"this_property": ["Our DFT code, r²SCAN single point with density of states, 2 runs (21 atoms, 5×5×5 k-mesh, 10×10×10 k-mesh for the density of states): 36 to 44 s each on 16 vCPUs (Intel Xeon).", "Of these, the runs added for the analysis of the shells (methods run: r²SCAN) used 9.6 vCPU-minutes.", "Of these, the runs added for the analysis of the band edges (methods run: r²SCAN) used 12 vCPU-minutes.", "A calculation may also rest on runs that weren't added for it."]}}